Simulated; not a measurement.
{"formula": "La13Gd3O24", "space_group": "C2", "property": "orbital make-up of the electronic states", "method": {"name": "r²SCAN, with Löwdin's projections of the states", "program": "our DFT code", "known_error": "In our tests on 61 crystals, our DFT code and VASP agreed within 0.05 eV on a centre and 1 point on a share nine times in ten, but another choice of orbitals often changes a share by 10 to 60% of itself, and typically moves a centre by 0.1 eV, or by 0.3 for an early metal's d and 0.7 for a metal's p."}, "notes": ["Our DFT code projects the states on free atoms' orbitals, made orthogonal by Löwdin's method, and our own script averages over energy, so counts and shares are approximate.", "A shell's centre is the mean energy of the middle 80% of its filled states, over all its element's atoms, and its marks are the means around their 10% and 90% points. Its count includes its share of the bonds, so a formally empty shell has one too.", "What a shell has below the lowest energy that is counted, as in the 2s bands of N, O and F, is left out, so its count can be short.", "r²SCAN puts Gd's filled 4f states about 3 eV too high, and its empty ones too low.", "Energies are from the valence-band top, and states are counted down to −12 eV. A shell may have gaps between its marks, so its centre is a mean and needn't be a level. Weight in a distant band can pull a mark far out, and the centre too.", "The shares of the highest filled and the lowest empty state are means over any states that are degenerate with them. Those within 0.3 eV can differ, since a flatter band nearby can outweigh that state.", "The d shells of La and Gd are wide enough to take in part of the neighbours' states, so their weight in the filled states can be too high.", "The f shell of La is empty in the free atom, so its count is mixed in from other states, and its weight in the filled states depends much on the projection.", "r²SCAN puts the empty f levels of La too low, so their share of the lowest empty states can be too high.", "These states are calculated without spin–orbit coupling, which would split Gd 4f.", "The remaining notes are on the crystal's structure and ground state.", "The gap in r²SCAN is typically 20 to 30% too narrow, by our tests.", "r²SCAN can choose the wrong magnetic order, or give one to a crystal that really has none."], "caution": "Some of these results are doubtful; see the notes after them.", "structure": {"cell": {"a": 15.914, "b": 11.255, "c": 11.277, "beta": 134.92}, "sites": [["La", "2a", 0, 0, 0], ["La", "2a", 0, 0.4972, 0], ["La", "2b", 0, 0.0515, 0.5], ["La", "4c", 0.0045, 0.7734, 0.7559], ["La", "4c", 0.0058, 0.2796, 0.7512], ["La", "4c", 0.2204, 0.5272, 0.4723], ["La", "4c", 0.2484, 0.2778, 0.7216], ["La", "4c", 0.2492, 0.7745, 0.779], ["Gd", "2b", 0, 0.5575, 0.5], ["Gd", "4c", 0.2199, 0.0256, 0.9707], ["O", "4c", 0.0974, 0.4093, 0.4926], ["O", "4c", 0.1025, 0.6477, 0.2123], ["O", "4c", 0.1031, 0.1473, 0.9883], ["O", "4c", 0.1031, 0.9046, 0.7172], ["O", "4c", 0.1271, 0.1387, 0.4789], ["O", "4c", 0.1279, 0.9152, 0.276], ["O", "4c", 0.1305, 0.6265, 0.7777], ["O", "4c", 0.1327, 0.6741, 0.5146], ["O", "4c", 0.1338, 0.4204, 0.983], ["O", "4c", 0.1382, 0.3761, 0.2618], ["O", "4c", 0.1443, 0.8831, 0.02], ["O", "4c", 0.1459, 0.1674, 0.7699]], "relaxed_in": "r²SCAN", "starting_structure": "a guess, made by putting other elements into another crystal's structure, and relaxing or resizing it with learned potentials"}, "values": {"filled_shells": {"La 5d": {"electrons_per_atom": 1.2, "centre_eV": -1.65, "lower_mark_eV": -2.3, "upper_mark_eV": -0.7}, "La 4f": {"electrons_per_atom": 0.2, "centre_eV": -0.78, "lower_mark_eV": -1.8, "upper_mark_eV": -0.2}, "Gd 5d": {"electrons_per_atom": 1.2, "centre_eV": -1.61, "lower_mark_eV": -2.3, "upper_mark_eV": -0.7}, "Gd 4f": {"electrons_per_atom": 7.1, "centre_eV": -1.96, "lower_mark_eV": -2.2, "upper_mark_eV": -1.2}, "O 2p": {"electrons_per_atom": 4.8, "centre_eV": -1.15, "lower_mark_eV": -2.2, "upper_mark_eV": -0.2}}, "shares_within_0.3_eV_of_the_valence_band_top_percent": {"O 2p": 86, "La 4f": 3, "Gd 4f": 3, "La 5d": 2, "the rest": 5}, "shares_within_0.3_eV_of_the_conduction_band_bottom_percent": {"La 5d": 24, "La 4f": 15, "O 2p": 7, "Gd 4f": 2, "Gd 5d": 1, "the rest": 50}, "shares_of_the_highest_filled_state_percent": {"O 2p": 84, "Gd 4f": 8, "La 4f": 2, "La 5d": 1, "the rest": 4}, "shares_of_the_lowest_empty_state_percent": {"La 5d": 19, "La 4f": 13, "O 2p": 5, "Gd 4f": 3, "Gd 5d": 1, "the rest": 60}, "other_spins_edge_below_the_valence_band_top_eV": 0.02, "other_spins_edge_above_the_conduction_band_bottom_eV": 0.02, "top_and_bottom_have_opposite_spins": true}, "ground_state": {"method": "r²SCAN", "program": "our DFT code", "energy_above_hull_meV_per_atom": 10, "magnetic_order": "ferrimagnetic", "kind_of_order_is_decided_in_this_method": false}, "notes_on_the_results": {"notes": ["The rest of the states lies in shells that aren't named, such as most elements' outer s, or in no orbital, as between the atoms. At the conduction-band bottom it is so large that the named shells are a poor description. Most metals' empty p shells aren't projected on, so their neighbours' counts and shares take in part of that weight.", "The remaining notes are on the crystal's structure and ground state.", "The magnetic order is undecided, since the lowest states are too close to rank with confidence."]}, "run_times": {"this_property": ["Our DFT code, r²SCAN single point with density of states (40 atoms, 4×4×4 k-mesh, 7×7×7 k-mesh for the density of states, spin-polarised): 15 min on 16 vCPUs (AMD EPYC)."]}}